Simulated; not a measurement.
{"series": "Reactions with AlH3 in the gas: exchange of ligands, by its Al–H, at a precursor's Cp", "what_changes": "the precursor, which may be a fragment of one or the product of its earlier exchanges, and may never have been made", "about": "These values are gathered from the members' own records, and the series may have further members that aren't given here. A pair of members is compared in the methods that have both. The methods disagree on it if two put it in opposite orders, each by more than any stated margin, and it's otherwise too close to tell if one is within that margin. Signs are counted likewise. A percentage is null where the mean size is within the margin. Agreement between methods doesn't show that they're right.", "quantities": [{"quantity": "the reaction's enthalpy at 298 K, in kJ/mol", "methods_and_checks": ["Single points in def2-TZVPD in PySCF, on ωB97X-D3(BJ) structures (or in a few cases ωB97X-V's) that the learned potential OrbMol-v2 proposed, with harmonic thermal terms. Each is one reaction of free molecules in the gas, which was listed by rule, and the pair may react faster in another way. Against measurements on small molecules, ωB97M-V missed three of our five marks. Its reaction enthalpies are off by 7 kJ/mol on average (8%) in 27 cases with no transition metal, which passed, and by 20 (24%) in 14 with one, which missed. Its 16 rates of abstraction are off threefold on average, which passed. Its 12 other rates are off twentyfold, and their changes between like cases by 106%, which missed. The worst are its only two of transition metals: Ti(NMe2)4 with NH3 is ten million times too slow, for no known reason, and Fe(CO)4 with H2, which changes spin, 20,000 times too fast. Its 20 activation energies are off by 7 kJ/mol (42%), which missed. In that order CCSD(T), which lacks that Ti case, is off by 6%, 16%, elevenfold, eightfold and 21%. Four more cases have no calculated rate. Nearly all the rates are of silanes and germanes, and none is of Mo, W, Ru, Rh or Ir, nor of an exchange between centres, a silylation, an addition to an oxo or a transfer of O."], "members": [{"member": "CoCp(CO)2 + AlH3 → CoH(CO)2 + AlH2Cp (Cp is cyclopentadienyl, C5H5) (CoH(CO)2 as a triplet)", "note": "Its own record has doubts.", "ωB97M-V": 111.9, "PW6B95-D3(BJ)": 114.6, "PBE0-D3(BJ)": 115.2, "r²SCAN-D4": 165.2}, {"member": "CoCp2 + AlH3 → CoHCp + AlH2Cp (Cp is cyclopentadienyl, C5H5) (CoHCp as a quartet)", "note": "Its own record has doubts.", "ωB97M-V": 71.0, "PW6B95-D3(BJ)": 74.9, "PBE0-D3(BJ)": 64.1, "r²SCAN-D4": 114.7}, {"member": "Cu(P(CH3)3)Cp + AlH3 → CuH(P(CH3)3) + AlH2Cp (Cp is cyclopentadienyl, C5H5)", "note": "Its own record has doubts.", "ωB97M-V": 32.7, "PW6B95-D3(BJ)": 28.3, "PBE0-D3(BJ)": 27.0, "r²SCAN-D4": 36.4}, {"member": "Hf(N(CH3)2)3Cp + AlH3 → HfH(N(CH3)2)3 + AlH2Cp (Cp is cyclopentadienyl, C5H5)", "note": "Its own record has doubts.", "ωB97M-V": 88.5, "PW6B95-D3(BJ)": 83.0, "PBE0-D3(BJ)": 78.4, "r²SCAN-D4": 77.7}, {"member": "InCp + AlH3 → InH + AlH2Cp (Cp is cyclopentadienyl, C5H5)", "note": "Its own record has doubts.", "ωB97M-V": 76.3, "PW6B95-D3(BJ)": 77.7, "PBE0-D3(BJ)": 74.7, "r²SCAN-D4": 81.2}, {"member": "Ir(C2H4)2Cp + AlH3 → IrH(C2H4)2 + AlH2Cp (Cp is cyclopentadienyl, C5H5)", "note": "Its own record has doubts.", "ωB97M-V": 110.3, "PW6B95-D3(BJ)": 95.5, "PBE0-D3(BJ)": 97.6, "r²SCAN-D4": 86.3}, {"member": "Ir(CH2CHCHCH2)Cp + AlH3 → IrH(CH2CHCHCH2) + AlH2Cp (Cp is cyclopentadienyl, C5H5)", "note": "Its own record has doubts.", "ωB97M-V": 164.3, "PW6B95-D3(BJ)": 153.7, "PBE0-D3(BJ)": 155.9, "r²SCAN-D4": 143.9}, {"member": "Ir(cod)Cp + AlH3 → IrH(cod) + AlH2Cp (cod is 1,5-cyclooctadiene, C8H12) (Cp is cyclopentadienyl, C5H5)", "note": "Its own record has doubts.", "ωB97M-V": 152.8, "PW6B95-D3(BJ)": 135.9, "PBE0-D3(BJ)": 140.3, "r²SCAN-D4": 128.1}, {"member": "IrCp(CO)2 + AlH3 → IrH(CO)2 + AlH2Cp (Cp is cyclopentadienyl, C5H5)", "note": "Its own record has doubts.", "ωB97M-V": 118.5, "PW6B95-D3(BJ)": 104.5, "PBE0-D3(BJ)": 109.7, "r²SCAN-D4": 102.3}, {"member": "MgCp2 + AlH3 → MgHCp + AlH2Cp (Cp is cyclopentadienyl, C5H5)", "ωB97M-V": 51.1, "PW6B95-D3(BJ)": 48.0, "PBE0-D3(BJ)": 50.7, "r²SCAN-D4": 55.9}, {"member": "MnCp2 + AlH3 → MnHCp + AlH2Cp (Cp is cyclopentadienyl, C5H5) (MnCp2 as a sextet) (MnHCp as a sextet)", "note": "Its own record has doubts.", "ωB97M-V": 30.9, "PW6B95-D3(BJ)": 24.7, "PBE0-D3(BJ)": 19.8, "r²SCAN-D4": 18.7}, {"member": "Mo(CH2CHCH2)Cp(CO)2 + AlH3 → MoH(CH2CHCH2)(CO)2 + AlH2Cp (Cp is cyclopentadienyl, C5H5)", "ωB97M-V": 204.8, "PW6B95-D3(BJ)": 197.3, "PBE0-D3(BJ)": 195.1, "r²SCAN-D4": 189.3}, {"member": "MoCp(CO)2(NO) + AlH3 → MoH(CO)2(NO) + AlH2Cp (Cp is cyclopentadienyl, C5H5)", "note": "Its own record has doubts.", "ωB97M-V": 225.3, "PW6B95-D3(BJ)": 221.4, "PBE0-D3(BJ)": 221.1, "r²SCAN-D4": 219.5}, {"member": "MoCp2Cl2 + AlH3 → MoHCpCl2 + AlH2Cp (Cp is cyclopentadienyl, C5H5) (MoHCpCl2 as a triplet)", "note": "Its own record has doubts.", "ωB97M-V": 40.4, "PW6B95-D3(BJ)": 43.9, "PBE0-D3(BJ)": 27.6, "r²SCAN-D4": 15.9}, {"member": "MoH2Cp2 + AlH3 → MoH3Cp + AlH2Cp (Cp is cyclopentadienyl, C5H5) (MoH3Cp as a triplet)", "note": "Its own record has doubts.", "ωB97M-V": 234.7, "PW6B95-D3(BJ)": 244.5, "PBE0-D3(BJ)": 234.2, "r²SCAN-D4": 226.2}, {"member": "MoHCp(CO)3 + AlH3 → MoH2(CO)3 + AlH2Cp (Cp is cyclopentadienyl, C5H5)", "note": "Its own record has doubts.", "ωB97M-V": 248.2, "PW6B95-D3(BJ)": 233.3, "PBE0-D3(BJ)": 233.9, "r²SCAN-D4": 228.5}, {"member": "NbCp(CO)4 + AlH3 → NbH(CO)4 + AlH2Cp (Cp is cyclopentadienyl, C5H5)", "ωB97M-V": 234.3, "PW6B95-D3(BJ)": 221.6, "PBE0-D3(BJ)": 219.2, "r²SCAN-D4": 213.9}, {"member": "NbH3Cp2 + AlH3 → NbH4Cp + AlH2Cp (Cp is cyclopentadienyl, C5H5)", "ωB97M-V": 221.1, "PW6B95-D3(BJ)": 222.5, "PBE0-D3(BJ)": 222.9, "r²SCAN-D4": 215.1}, {"member": "Ni(CH2CHCH2)Cp + AlH3 → NiH(CH2CHCH2) + AlH2Cp (Cp is cyclopentadienyl, C5H5)", "note": "Its own record has doubts.", "ωB97M-V": 110.5, "PW6B95-D3(BJ)": 108.7, "PBE0-D3(BJ)": 109.0, "r²SCAN-D4": 128.6}, {"member": "NiCp(NO) + AlH3 → NiH(NO) + AlH2Cp (Cp is cyclopentadienyl, C5H5)", "note": "Its own record has doubts.", "ωB97M-V": 118.0, "PW6B95-D3(BJ)": 120.9, "PBE0-D3(BJ)": 119.2, "r²SCAN-D4": 154.6}, {"member": "NiCp2 + AlH3 → NiHCp + AlH2Cp (Cp is cyclopentadienyl, C5H5) (NiCp2 as a triplet) (NiHCp as a triplet)", "note": "Its own record has doubts.", "ωB97M-V": 83.6, "PW6B95-D3(BJ)": 81.7, "PBE0-D3(BJ)": 77.7, "r²SCAN-D4": 89.6}, {"member": "Pt(CH3)3Cp + AlH3 → PtH(CH3)3 + AlH2Cp (Cp is cyclopentadienyl, C5H5)", "note": "Its own record has doubts.", "ωB97M-V": 87.4, "PBE0-D3(BJ)": 76.1, "r²SCAN-D4": 69.9}, {"member": "Rh(C2H4)2Cp + AlH3 → RhH(C2H4)2 + AlH2Cp (Cp is cyclopentadienyl, C5H5)", "ωB97M-V": 82.8, "PW6B95-D3(BJ)": 73.2, "PBE0-D3(BJ)": 73.9, "r²SCAN-D4": 75.4}, {"member": "Rh(CH2CHCHCH2)Cp + AlH3 → RhH(CH2CHCHCH2) + AlH2Cp (Cp is cyclopentadienyl, C5H5)", "note": "Its own record has doubts.", "ωB97M-V": 150.5, "PW6B95-D3(BJ)": 147.4, "PBE0-D3(BJ)": 150.6, "r²SCAN-D4": 154.7}, {"member": "Rh(cod)Cp + AlH3 → RhH(cod) + AlH2Cp (cod is 1,5-cyclooctadiene, C8H12) (Cp is cyclopentadienyl, C5H5)", "note": "Its own record has doubts.", "ωB97M-V": 124.0, "PW6B95-D3(BJ)": 113.0, "PBE0-D3(BJ)": 116.4, "r²SCAN-D4": 117.1}, {"member": "RhCp(CO)2 + AlH3 → RhH(CO)2 + AlH2Cp (Cp is cyclopentadienyl, C5H5)", "note": "Its own record has doubts.", "ωB97M-V": 88.0, "PW6B95-D3(BJ)": 82.1, "PBE0-D3(BJ)": 86.6, "r²SCAN-D4": 96.6}, {"member": "Ru(C2H5)Cp(CO)2 + AlH3 → RuH(C2H5)(CO)2 + AlH2Cp (Cp is cyclopentadienyl, C5H5)", "ωB97M-V": 101.5, "PW6B95-D3(BJ)": 91.2, "PBE0-D3(BJ)": 92.0, "r²SCAN-D4": 88.0}, {"member": "Ru(CH3)Cp(CO)2 + AlH3 → RuH(CH3)(CO)2 + AlH2Cp (Cp is cyclopentadienyl, C5H5)", "ωB97M-V": 146.0, "PW6B95-D3(BJ)": 135.2, "PBE0-D3(BJ)": 133.7, "r²SCAN-D4": 130.6}, {"member": "RuCp2 + AlH3 → RuHCp + AlH2Cp (Cp is cyclopentadienyl, C5H5)", "note": "Its own record has doubts.", "ωB97M-V": 276.6, "PW6B95-D3(BJ)": 272.8, "PBE0-D3(BJ)": 274.3, "r²SCAN-D4": 271.7}, {"member": "Sc(Me-amd)Cp2 + AlH3 → ScH(Me-amd)Cp + AlH2Cp (Me-amd is N,N'-dimethylacetamidinate, C4H9N2) (Cp is cyclopentadienyl, C5H5)", "note": "Its own record has doubts.", "ωB97M-V": 109.5, "PW6B95-D3(BJ)": 109.6, "PBE0-D3(BJ)": 105.8, "r²SCAN-D4": 109.9}, {"member": "ScCp2Cl + AlH3 → ScHCpCl + AlH2Cp (Cp is cyclopentadienyl, C5H5)", "note": "Its own record has doubts.", "ωB97M-V": 131.0, "PW6B95-D3(BJ)": 131.9, "PBE0-D3(BJ)": 129.3, "r²SCAN-D4": 132.3}, {"member": "ScCp3 + AlH3 → ScHCp2 + AlH2Cp (Cp is cyclopentadienyl, C5H5)", "note": "Its own record has doubts.", "ωB97M-V": 26.5, "PW6B95-D3(BJ)": 33.9, "PBE0-D3(BJ)": 21.9, "r²SCAN-D4": 27.4}, {"member": "TaCp(CO)4 + AlH3 → TaH(CO)4 + AlH2Cp (Cp is cyclopentadienyl, C5H5)", "ωB97M-V": 232.9, "PW6B95-D3(BJ)": 227.5, "PBE0-D3(BJ)": 223.6, "r²SCAN-D4": 217.0}, {"member": "TaH3Cp2 + AlH3 → TaH4Cp + AlH2Cp (Cp is cyclopentadienyl, C5H5)", "note": "Its own record has doubts.", "ωB97M-V": 182.8, "PW6B95-D3(BJ)": 185.9, "PBE0-D3(BJ)": 188.0, "r²SCAN-D4": 178.1}, {"member": "Ti(CH3)2Cp2 + AlH3 → TiH(CH3)2Cp + AlH2Cp (Cp is cyclopentadienyl, C5H5)", "ωB97M-V": 84.2, "PW6B95-D3(BJ)": 90.3, "PBE0-D3(BJ)": 80.7, "r²SCAN-D4": 80.0}, {"member": "Ti(N(CH3)2)3Cp + AlH3 → TiH(N(CH3)2)3 + AlH2Cp (Cp is cyclopentadienyl, C5H5)", "ωB97M-V": 58.4, "PW6B95-D3(BJ)": 60.0, "PBE0-D3(BJ)": 55.2, "r²SCAN-D4": 57.5}, {"member": "TiCpCl3 + AlH3 → TiHCl3 + AlH2Cp (Cp is cyclopentadienyl, C5H5)", "note": "Its own record has doubts.", "ωB97M-V": 104.2, "PW6B95-D3(BJ)": 110.3, "PBE0-D3(BJ)": 109.3, "r²SCAN-D4": 107.1}, {"member": "WH2Cp2 + AlH3 → WH3Cp + AlH2Cp (Cp is cyclopentadienyl, C5H5) (WH3Cp as a triplet)", "note": "Its own record has doubts.", "ωB97M-V": 239.0, "PW6B95-D3(BJ)": 252.2, "PBE0-D3(BJ)": 240.9, "r²SCAN-D4": 227.8}, {"member": "YCp3 + AlH3 → YHCp2 + AlH2Cp (Cp is cyclopentadienyl, C5H5)", "ωB97M-V": 98.5, "PW6B95-D3(BJ)": 99.7, "PBE0-D3(BJ)": 90.2, "r²SCAN-D4": 92.0}], "agreement": {"margin": 4.0, "all methods": {"on_each_member's_sign": {"agree": 39, "disagree": 0}, "on_each_pair's_order": {"agree": 641, "disagree": 51, "too_close_to_tell": 49}}, "PBE0-D3(BJ) against ωB97M-V": {"on_each_member's_sign": {"agree": 39, "disagree": 0}, "on_each_pair's_order": {"agree": 691, "disagree": 3, "too_close_to_tell": 47}, "mean_difference": -5.42, "mean_absolute_difference_as_percent_of_the_mean_size": 4.9, "mean_absolute_difference_in_changes_between_members_as_percent_of_their_mean_size": 8.3}, "r²SCAN-D4 against ωB97M-V": {"on_each_member's_sign": {"agree": 39, "disagree": 0}, "on_each_pair's_order": {"agree": 649, "disagree": 45, "too_close_to_tell": 47}, "mean_difference": -3.29, "mean_absolute_difference_as_percent_of_the_mean_size": 10.0, "mean_absolute_difference_in_changes_between_members_as_percent_of_their_mean_size": 23.0}, "PW6B95-D3(BJ) against ωB97M-V": {"on_each_member's_sign": {"agree": 38, "disagree": 0}, "on_each_pair's_order": {"agree": 654, "disagree": 13, "too_close_to_tell": 36}, "mean_difference": -2.97, "mean_absolute_difference_as_percent_of_the_mean_size": 4.9, "mean_absolute_difference_in_changes_between_members_as_percent_of_their_mean_size": 10.8}}}, {"quantity": "the enthalpy of the fastest path's highest saddle over the free reactants at 298 K, in kJ/mol", "methods_and_checks": ["Single points in def2-TZVPD in PySCF, on ωB97X-D3(BJ) structures (or in a few cases ωB97X-V's) that the learned potential OrbMol-v2 proposed, with harmonic thermal terms. Each is one reaction of free molecules in the gas, which was listed by rule, and the pair may react faster in another way. Against measurements on small molecules, ωB97M-V missed three of our five marks. Its reaction enthalpies are off by 7 kJ/mol on average (8%) in 27 cases with no transition metal, which passed, and by 20 (24%) in 14 with one, which missed. Its 16 rates of abstraction are off threefold on average, which passed. Its 12 other rates are off twentyfold, and their changes between like cases by 106%, which missed. The worst are its only two of transition metals: Ti(NMe2)4 with NH3 is ten million times too slow, for no known reason, and Fe(CO)4 with H2, which changes spin, 20,000 times too fast. Its 20 activation energies are off by 7 kJ/mol (42%), which missed. In that order CCSD(T), which lacks that Ti case, is off by 6%, 16%, elevenfold, eightfold and 21%. Four more cases have no calculated rate. Nearly all the rates are of silanes and germanes, and none is of Mo, W, Ru, Rh or Ir, nor of an exchange between centres, a silylation, an addition to an oxo or a transfer of O."], "members": [{"member": "Hf(N(CH3)2)3Cp + AlH3 → HfH(N(CH3)2)3 + AlH2Cp (Cp is cyclopentadienyl, C5H5)", "note": "Its own record has doubts.", "ωB97M-V": -10.8, "PW6B95-D3(BJ)": -18.4, "PBE0-D3(BJ)": -23.3, "r²SCAN-D4": -27.7}, {"member": "Ir(C2H4)2Cp + AlH3 → IrH(C2H4)2 + AlH2Cp (Cp is cyclopentadienyl, C5H5)", "note": "Its own record has doubts.", "ωB97M-V": 37.9, "PW6B95-D3(BJ)": 25.6, "PBE0-D3(BJ)": 24.7, "r²SCAN-D4": 17.9}, {"member": "Ir(CH2CHCHCH2)Cp + AlH3 → IrH(CH2CHCHCH2) + AlH2Cp (Cp is cyclopentadienyl, C5H5)", "note": "Its own record has doubts.", "ωB97M-V": 36.6, "PW6B95-D3(BJ)": 24.4, "PBE0-D3(BJ)": 25.0, "r²SCAN-D4": 17.3}, {"member": "Ir(cod)Cp + AlH3 → IrH(cod) + AlH2Cp (cod is 1,5-cyclooctadiene, C8H12) (Cp is cyclopentadienyl, C5H5)", "note": "Its own record has doubts.", "ωB97M-V": 29.6, "PW6B95-D3(BJ)": 17.3, "PBE0-D3(BJ)": 15.8, "r²SCAN-D4": 9.0}, {"member": "IrCp(CO)2 + AlH3 → IrH(CO)2 + AlH2Cp (Cp is cyclopentadienyl, C5H5)", "note": "Its own record has doubts.", "ωB97M-V": 38.3, "PW6B95-D3(BJ)": 31.5, "PBE0-D3(BJ)": 28.8, "r²SCAN-D4": 26.5}, {"member": "Mo(CH2CHCH2)Cp(CO)2 + AlH3 → MoH(CH2CHCH2)(CO)2 + AlH2Cp (Cp is cyclopentadienyl, C5H5)", "ωB97M-V": 55.9, "PW6B95-D3(BJ)": 41.5, "PBE0-D3(BJ)": 44.5, "r²SCAN-D4": 41.5}, {"member": "MoCp(CO)2(NO) + AlH3 → MoH(CO)2(NO) + AlH2Cp (Cp is cyclopentadienyl, C5H5)", "note": "Its own record has doubts.", "ωB97M-V": 30.0, "PW6B95-D3(BJ)": 21.4, "PBE0-D3(BJ)": 21.7, "r²SCAN-D4": 21.0}, {"member": "MoCp2Cl2 + AlH3 → MoHCpCl2 + AlH2Cp (Cp is cyclopentadienyl, C5H5) (MoHCpCl2 as a triplet)", "note": "Its own record has doubts.", "ωB97M-V": 18.7, "PW6B95-D3(BJ)": 15.1, "PBE0-D3(BJ)": -2.2, "r²SCAN-D4": -11.9}, {"member": "MoH2Cp2 + AlH3 → MoH3Cp + AlH2Cp (Cp is cyclopentadienyl, C5H5) (MoH3Cp as a triplet)", "note": "Its own record has doubts.", "ωB97M-V": 85.4, "PW6B95-D3(BJ)": 80.2, "PBE0-D3(BJ)": 64.3, "r²SCAN-D4": 53.4}, {"member": "MoHCp(CO)3 + AlH3 → MoH2(CO)3 + AlH2Cp (Cp is cyclopentadienyl, C5H5)", "note": "Its own record has doubts.", "ωB97M-V": 79.7, "PW6B95-D3(BJ)": 61.1, "PBE0-D3(BJ)": 60.9, "r²SCAN-D4": 58.6}, {"member": "NbCp(CO)4 + AlH3 → NbH(CO)4 + AlH2Cp (Cp is cyclopentadienyl, C5H5)", "ωB97M-V": 61.1, "PW6B95-D3(BJ)": 47.8, "PBE0-D3(BJ)": 49.9, "r²SCAN-D4": 50.9}, {"member": "NbH3Cp2 + AlH3 → NbH4Cp + AlH2Cp (Cp is cyclopentadienyl, C5H5)", "ωB97M-V": 76.0, "PW6B95-D3(BJ)": 61.3, "PBE0-D3(BJ)": 59.7, "r²SCAN-D4": 58.1}, {"member": "Ni(CH2CHCH2)Cp + AlH3 → NiH(CH2CHCH2) + AlH2Cp (Cp is cyclopentadienyl, C5H5)", "note": "Its own record has doubts.", "ωB97M-V": -7.8, "PW6B95-D3(BJ)": -14.6, "PBE0-D3(BJ)": -16.7, "r²SCAN-D4": -19.7}, {"member": "NiCp(NO) + AlH3 → NiH(NO) + AlH2Cp (Cp is cyclopentadienyl, C5H5)", "note": "Its own record has doubts.", "ωB97M-V": -16.4, "PW6B95-D3(BJ)": -20.8, "PBE0-D3(BJ)": -20.4, "r²SCAN-D4": -16.4}, {"member": "NiCp2 + AlH3 → NiHCp + AlH2Cp (Cp is cyclopentadienyl, C5H5) (NiCp2 as a triplet) (NiHCp as a triplet)", "note": "Its own record has doubts.", "ωB97M-V": 0.7, "PW6B95-D3(BJ)": -5.9, "PBE0-D3(BJ)": -8.1, "r²SCAN-D4": -7.8}, {"member": "Pt(CH3)3Cp + AlH3 → PtH(CH3)3 + AlH2Cp (Cp is cyclopentadienyl, C5H5)", "note": "Its own record has doubts.", "ωB97M-V": 8.1, "PW6B95-D3(BJ)": -3.6, "PBE0-D3(BJ)": -2.1, "r²SCAN-D4": -8.0}, {"member": "Rh(C2H4)2Cp + AlH3 → RhH(C2H4)2 + AlH2Cp (Cp is cyclopentadienyl, C5H5)", "ωB97M-V": 17.9, "PW6B95-D3(BJ)": 8.3, "PBE0-D3(BJ)": 9.0, "r²SCAN-D4": 5.4}, {"member": "Rh(CH2CHCHCH2)Cp + AlH3 → RhH(CH2CHCHCH2) + AlH2Cp (Cp is cyclopentadienyl, C5H5)", "note": "Its own record has doubts.", "ωB97M-V": 17.6, "PW6B95-D3(BJ)": 10.3, "PBE0-D3(BJ)": 8.1, "r²SCAN-D4": 4.4}, {"member": "Rh(cod)Cp + AlH3 → RhH(cod) + AlH2Cp (cod is 1,5-cyclooctadiene, C8H12) (Cp is cyclopentadienyl, C5H5)", "note": "Its own record has doubts.", "ωB97M-V": 9.2, "PW6B95-D3(BJ)": -0.3, "PBE0-D3(BJ)": -0.1, "r²SCAN-D4": -3.4}, {"member": "RhCp(CO)2 + AlH3 → RhH(CO)2 + AlH2Cp (Cp is cyclopentadienyl, C5H5)", "note": "Its own record has doubts.", "ωB97M-V": -0.4, "PW6B95-D3(BJ)": 1.1, "PBE0-D3(BJ)": -8.7, "r²SCAN-D4": -12.4}, {"member": "Ru(C2H5)Cp(CO)2 + AlH3 → RuH(C2H5)(CO)2 + AlH2Cp (Cp is cyclopentadienyl, C5H5)", "ωB97M-V": 45.9, "PW6B95-D3(BJ)": 35.7, "PBE0-D3(BJ)": 38.5, "r²SCAN-D4": 35.3}, {"member": "Ru(CH3)Cp(CO)2 + AlH3 → RuH(CH3)(CO)2 + AlH2Cp (Cp is cyclopentadienyl, C5H5)", "ωB97M-V": 46.2, "PW6B95-D3(BJ)": 36.7, "PBE0-D3(BJ)": 38.8, "r²SCAN-D4": 35.8}, {"member": "RuCp2 + AlH3 → RuHCp + AlH2Cp (Cp is cyclopentadienyl, C5H5)", "note": "Its own record has doubts.", "ωB97M-V": 73.3, "PW6B95-D3(BJ)": 63.3, "PBE0-D3(BJ)": 62.5, "r²SCAN-D4": 57.0}, {"member": "TaCp(CO)4 + AlH3 → TaH(CO)4 + AlH2Cp (Cp is cyclopentadienyl, C5H5)", "ωB97M-V": 68.1, "PW6B95-D3(BJ)": 53.9, "PBE0-D3(BJ)": 56.0, "r²SCAN-D4": 56.8}, {"member": "TaH3Cp2 + AlH3 → TaH4Cp + AlH2Cp (Cp is cyclopentadienyl, C5H5)", "note": "Its own record has doubts.", "ωB97M-V": 37.1, "PW6B95-D3(BJ)": 24.3, "PBE0-D3(BJ)": 20.5, "r²SCAN-D4": 18.2}, {"member": "Ti(CH3)2Cp2 + AlH3 → TiH(CH3)2Cp + AlH2Cp (Cp is cyclopentadienyl, C5H5)", "ωB97M-V": 38.0, "PW6B95-D3(BJ)": 21.7, "PBE0-D3(BJ)": 29.5, "r²SCAN-D4": 32.8}, {"member": "Ti(N(CH3)2)3Cp + AlH3 → TiH(N(CH3)2)3 + AlH2Cp (Cp is cyclopentadienyl, C5H5)", "ωB97M-V": 10.4, "PW6B95-D3(BJ)": -1.9, "PBE0-D3(BJ)": -1.5, "r²SCAN-D4": -4.1}, {"member": "TiCpCl3 + AlH3 → TiHCl3 + AlH2Cp (Cp is cyclopentadienyl, C5H5)", "note": "Its own record has doubts.", "ωB97M-V": 28.4, "PW6B95-D3(BJ)": 17.8, "PBE0-D3(BJ)": 22.4, "r²SCAN-D4": 25.3}, {"member": "WH2Cp2 + AlH3 → WH3Cp + AlH2Cp (Cp is cyclopentadienyl, C5H5) (WH3Cp as a triplet)", "note": "Its own record has doubts.", "ωB97M-V": 72.9, "PW6B95-D3(BJ)": 58.2, "PBE0-D3(BJ)": 51.7, "r²SCAN-D4": 46.6}], "agreement": {"margin": 4.0, "all methods": {"on_each_member's_sign": {"agree": 23, "disagree": 3, "too_close_to_tell": 3}, "on_each_pair's_order": {"agree": 341, "disagree": 16, "too_close_to_tell": 49}}, "PW6B95-D3(BJ) against ωB97M-V": {"on_each_member's_sign": {"agree": 24, "disagree": 0, "too_close_to_tell": 5}, "on_each_pair's_order": {"agree": 366, "disagree": 1, "too_close_to_tell": 39}, "mean_difference": -10.2, "mean_absolute_difference_as_percent_of_the_mean_size": 28.1, "mean_absolute_difference_in_changes_between_members_as_percent_of_their_mean_size": 14.3}, "PBE0-D3(BJ) against ωB97M-V": {"on_each_member's_sign": {"agree": 23, "disagree": 0, "too_close_to_tell": 6}, "on_each_pair's_order": {"agree": 363, "disagree": 1, "too_close_to_tell": 42}, "mean_difference": -11.7, "mean_absolute_difference_as_percent_of_the_mean_size": 32.0, "mean_absolute_difference_in_changes_between_members_as_percent_of_their_mean_size": 14.8}, "r²SCAN-D4 against ωB97M-V": {"on_each_member's_sign": {"agree": 23, "disagree": 3, "too_close_to_tell": 3}, "on_each_pair's_order": {"agree": 349, "disagree": 11, "too_close_to_tell": 46}, "mean_difference": -14.7, "mean_absolute_difference_as_percent_of_the_mean_size": 40.4, "mean_absolute_difference_in_changes_between_members_as_percent_of_their_mean_size": 23.8}}}]}